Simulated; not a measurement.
{"material": "P4₂/mnm CoGa₃(001) on I-42d CuAlTe₂(001)", "family": "metals on semiconductors and insulators", "design": {"substrate": "CuAlTe2", "film": "CoGa3", "fit": 1}, "method": "One abrupt interface between two stoichiometric slabs in vacuum, at 0 K, with the film strained to the substrate. Indices are on the axes of each space group's standard setting. Each crystal was relaxed beforehand in r²SCAN+rVV10 in VASP. The learned potential PET-MAD ranked its faces and endings, and with D3 chose the arrangement, and but for magnetic metals and some other magnets set the film's thinning and inner displacements and each slab's far face, which DFT holds as they are. r²SCAN+rVV10 in our DFT code (PAW, 480 eV, dipole correction) relaxed up to 6 Å on each side of the interface, and the same atoms of each slab alone, for up to three pairs of endings. The values are those of the pair with the highest work of separation less the cost of its two cuts, which is the potential's less what the bare slabs gain in DFT. Band edges are those of the unstrained bulk crystals in HSE06, plus any spin–orbit shift from r²SCAN in VASP, lined up by the atoms' potentials in each slab's middle, and followed to the interface along any field there.", "check_against_measurements": {"summary": "The barriers were compared with published measurements on 249 pairs, whatever face was measured and with a pair's two barriers related by its measured gap, and were 0.45 eV off for electrons and 0.53 for holes (root mean square), with the largest misses on wide gaps. Their differences between two substrates under one metal beat predicting none, though for electrons only narrowly without the gaps of over 5 eV, but those between two metals on one substrate didn't: they were 0.44 eV off against 0.38, though 70% of those measured at 0.2 eV or more had the right sign. The works were compared with those of 62 pairs, mostly from liquid drops on ceramics or glass and then raised by 28% (the median by which the solid metals' calculated surface energies exceed their liquids' measured surface tensions), and were 0.76 J/m² too high on average, most of all on nitrides, SiC and diamond, and their differences were worse than predicting none (1.04 against 0.54 J/m²). The dipole is unchecked. Where two metals' barriers were calculated to differ by 0.65 eV or more, the measured difference was typically a third of that, so a ranking of metals is the calculation's, and may not hold in real contacts. The 25 electron barriers that were calculated at 0.6 eV or less, with 1.5 eV or more for holes, were 0.5 eV too low on average. About a fifth of the library was added after this comparison: most of its magnets, ordered alloys and semimetals, every crystal of over 24 atoms, and those with Pr, Nd or a noble gas. Eleven electron barriers with those metals, seven of them Cr's, were then 0.77 eV off, or 0.43 without Cr on BN, which was 2.2 eV too low. Three more were stopped unfinished.", "properties": {"electron barrier": {"bar": "missed, with an error in a change of substrate of 0.63 eV, against a bar of 0.40 and 1.31 for predicting no change", "least_change_taken_as_resolved": "0.65 eV"}, "hole barrier": {"bar": "missed, with an error in a change of substrate of 0.80 eV, against a bar of 0.40 and 1.71 for predicting no change", "least_change_taken_as_resolved": "0.8 eV"}}, "failed": {"a barrier's change between two metals on one substrate": "an error of 0.44 eV, against a bar of 0.40 and 0.38 for predicting no change", "work of separation": "an error in a change of 1.04 J/m², against a bar of 0.45 and 0.54 for predicting no change"}}, "known_limit": "Against measurements of liquid metals on crystals with a gap, this method's works of separation did worse than predicting no change. They are those of ideal, clean faces, and can be many times the measured ones, above all on diamond, SiC and nitrides. Our DFT code often warns that a k-mesh, which is shifted off Γ, lacks the crystal's symmetry. For 107 bulk crystals with that warning, the HSE06 gaps were within 0.1 eV of VASP's. Its effect on the slabs is untested.", "warnings": ["Nothing tests how far the two crystals would react in time, or whether this interface could be grown. Other faces, endings or oxygen contents can give very different values."], "caution": "Some of these results are doubtful; see the notes after them.", "substrate": {"formula": "CuAlTe2", "space_group": "I-42d", "lattice_lengths_A": [6.017, 6.017, 11.96], "face": "(001)", "cells_in_the_ending": 1, "outer_planes_before_relaxing": "Te, CuAl at 1.5 Å, Te₂ at 3.0 Å (the cut goes through a plane of Te₂, and leaves it partly filled, with Te)", "on_the_relaxed_bare_face": "each element's outermost atom lies at a depth of 0.0 Å for Te, 2.0 Å for Cu and 2.1 Å for Al", "hse06_gap_eV": 2.11, "r2scan_rvv10_gap_without_spin_orbit_coupling_eV": 1.69, "spin_orbit_coupling_included": true, "bare_ionisation_energy_eV": 5.92, "bare_electron_affinity_eV": 3.81}, "film": {"formula": "CoGa3", "space_group": "P4_2/mnm", "lattice_lengths_A": [6.161, 6.161, 6.355], "face": "(001)", "cells_in_the_ending": 1, "outer_planes_before_relaxing": "Co₂Ga₂, Ga₄ at 1.6 Å", "on_the_relaxed_bare_face": "each element's outermost atom lies at a depth of 0.0 Å for Ga and 0.4 Å for Co", "note": "The lattice lengths are the unstrained crystal's, and the bare levels the strained film's.", "bare_work_function_eV": 4.74}, "fit": "1 cell of CoGa₃(001) on 1 of CuAlTe₂(001), with [010] along [100], in 36.2 Å² and 60 atoms; the film is strained by −2.3% and −2.3% in the plane and +2.9% along its normal", "values": {"electron_barrier_eV": 1.75, "hole_barrier_eV": 0.37, "work_of_separation_J_per_m2": 2.09, "shortest_distance_across_A": 2.31, "interface_dipole_eV": -0.81}, "standard_errors": {}, "definitions": {"electron_barrier_eV": "The substrate's conduction edge less the Fermi level.", "hole_barrier_eV": "The Fermi level less the substrate's valence edge.", "work_of_separation_J_per_m2": "The energy to part the interface into two relaxed slabs, with the film still strained.", "shortest_distance_across_A": "The shortest distance between an atom of the substrate and one of the film.", "interface_dipole_eV": "How far joining raises the film's levels against the substrate's, from where a common vacuum level puts them."}, "search": ["the learned potential PET-MAD, with D3's dispersion, relaxed 96 placings of 3 pairs of endings, and has a work of separation of 1.94 J/m² for this one", "CuAlTe₂ ends, before relaxing and in one cell of its face, in Te, CuAl at 1.5 Å, Te₂ at 3.0 Å (the cut goes through a plane of Te₂, and leaves it partly filled, with Te)", "CoGa₃ ends, before relaxing and in one cell of its face, in Co₂Ga₂, Ga₄ at 1.6 Å"], "other_endings": ["in the same DFT with CoGa₃ ending in Ga₂, Co₂Ga₂ at 1.6 Å (the cut goes through a plane of Ga₄, and leaves it partly filled, with Ga₂), which ranks 0.58 J/m² behind: electron barrier 1.25 eV, hole barrier 0.86 eV, dipole −0.92 eV and work of separation 1.38 J/m², with a bare work function of 4.14 eV for CoGa₃ and Ga–Cu nearest across (its joined cell's furthest atom, of Ga, moved 0.65 Å)", "in the same DFT with CoGa₃ ending in Ga₄, Co₂Ga₂ at 1.6 Å, which ranks 0.84 J/m² behind: electron barrier 1.36 eV, hole barrier 0.75 eV, dipole −0.86 eV and work of separation 1.20 J/m², with a bare work function of 4.31 eV for CoGa₃ and Ga–Cu nearest across (its joined cell's furthest atom, of Ga, moved 0.82 Å)"], "bonding": "shortest distance across 2.31 Å (Co–Al, the film's atom first); contacts within 1.17 times their covalent radii and 0.7 Å of both atoms' shortest: Co–Al 5.5 per nm² at 2.31–2.44 Å, Co–Cu 2.8 per nm² at 2.49 Å, Co–Te 2.8 per nm² at 2.51 Å, Ga–Cu 5.5 per nm² at 2.63–2.68 Å, Ga–Te 11.0 per nm² at 2.81–3.01 Å", "structure": {"cell_A": [[6.017, 0.0, 0.0], [0.0, 6.017, 0.0], [0.0, 0.0, 48.0]], "symbols": "Te Cu Al Te Te Cu Al Te Te Cu Al Te Te Cu Al Te Te Cu Al Te Te Cu Al Te Te Cu Al Te Ga Ga Ga Ga Co Co Ga Ga Ga Ga Ga Ga Co Co Ga Ga Ga Ga Ga Ga Co Co Ga Ga Ga Ga Ga Ga Co Co Ga Ga", "substrate_atoms": 28, "positions_from_the_learned_potential_A": [[4.41, 4.87, 7.41], [3.63, 3.64, 9.41], [5.47, 5.57, 9.5], [1.52, 4.51, 10.73], [4.42, 1.6, 10.77], [2.99, 6.02, 12.23], [0.03, 3.0, 12.28], [4.51, 4.57, 13.76], [1.5, 1.45, 13.76], [0.0, 0.0, 15.25], [3.01, 3.01, 15.25], [4.57, 1.5, 16.75], [1.45, 4.51, 16.75], [0.0, 3.01, 18.24], [3.01, 0.0, 18.24], [1.5, 1.56, 19.74], [4.51, 4.46, 19.74], [3.01, 3.01, 21.23], [0.0, 0.0, 21.23], [1.56, 4.51, 22.73], [4.46, 1.5, 22.73], [2.98, 6.02, 24.24], [0.02, 3.04, 24.23], [4.42, 4.47, 25.7], [1.47, 1.46, 25.72], [5.4, 0.52, 27.12], [3.59, 2.41, 27.38], [1.21, 4.81, 28.34], [2.86, 1.45, 40.56], [4.53, 3.15, 40.57], [1.74, 4.25, 40.59], [5.64, 0.35, 40.56], [5.79, 4.39, 39.07], [1.61, 0.21, 39.07], [0.69, 2.3, 39.13], [3.69, 5.3, 39.11], [5.76, 0.24, 37.51], [1.63, 4.36, 37.51], [4.64, 3.23, 37.37], [2.76, 1.36, 37.37], [2.77, 3.23, 35.79], [4.63, 1.37, 35.8], [0.69, 2.3, 35.79], [3.71, 5.3, 35.79], [2.77, 1.37, 34.22], [4.62, 3.23, 34.22], [1.62, 4.39, 34.11], [5.76, 0.23, 34.09], [5.77, 4.37, 32.54], [1.62, 0.22, 32.55], [0.65, 2.27, 32.48], [3.72, 5.35, 32.45], [5.83, 0.18, 30.86], [1.68, 4.31, 31.11], [4.72, 3.26, 30.73], [2.71, 1.28, 30.72], [2.78, 3.22, 29.4], [4.6, 1.39, 29.29], [0.74, 2.06, 28.8], [3.95, 5.24, 28.85]], "relaxed_positions_A": [[4.41, 4.87, 7.41], [3.63, 3.64, 9.41], [5.47, 5.57, 9.5], [1.52, 4.51, 10.73], [4.42, 1.6, 10.77], [2.99, 6.02, 12.23], [0.03, 3.0, 12.28], [4.51, 4.57, 13.76], [1.5, 1.45, 13.76], [0.0, 0.0, 15.25], [3.01, 3.01, 15.25], [4.57, 1.5, 16.75], [1.45, 4.51, 16.75], [0.0, 3.01, 18.24], [3.01, 0.0, 18.24], [1.5, 1.56, 19.74], [4.51, 4.46, 19.74], [3.01, 3.01, 21.23], [0.0, 0.0, 21.23], [1.56, 4.51, 22.73], [4.46, 1.5, 22.73], [2.98, 6.01, 24.22], [0.02, 3.04, 24.23], [4.41, 4.46, 25.7], [1.49, 1.44, 25.72], [5.38, 0.56, 27.13], [3.55, 2.44, 27.38], [1.14, 4.86, 28.46], [2.87, 1.44, 40.61], [4.53, 3.14, 40.62], [1.75, 4.25, 40.63], [5.65, 0.34, 40.61], [5.79, 4.38, 39.12], [1.62, 0.2, 39.11], [0.69, 2.29, 39.17], [3.7, 5.29, 39.16], [5.76, 0.23, 37.56], [1.64, 4.35, 37.55], [4.64, 3.22, 37.41], [2.77, 1.35, 37.41], [2.77, 3.22, 35.84], [4.63, 1.36, 35.84], [0.7, 2.29, 35.84], [3.72, 5.3, 35.84], [2.77, 1.35, 34.27], [4.64, 3.23, 34.26], [1.64, 4.36, 34.13], [5.74, 0.26, 34.08], [5.78, 4.37, 32.59], [1.63, 0.22, 32.6], [0.62, 2.26, 32.4], [3.74, 5.37, 32.39], [5.86, 0.15, 30.84], [1.7, 4.29, 31.16], [4.71, 3.3, 30.74], [2.69, 1.29, 30.73], [2.78, 3.22, 29.42], [4.59, 1.41, 29.33], [0.72, 2.1, 28.84], [3.91, 5.26, 28.87]], "largest_force_eV_per_A": 0.019}, "notes_on_the_results": {"warnings": ["CuAlTe₂'s bare levels, and so the dipole, are those of its partly filled plane, and may be far from a real surface's. So may the line-up, where the crystals hardly bond.", "The crystals have begun to react or mix, and the values include that. These atoms have lost at least half of their shortest bonds to their own crystal, and are bonded to the other: 1 Te of CuAlTe₂ (from Al to Co)."]}, "run_times": ["structure search with the learned potential PET-MAD and D3 (60 atoms): 307 s on 16 vCPUs (AMD EPYC).", "r²SCAN+rVV10 potentials and edges of a bulk crystal in our DFT code (8 atoms): 8 s on 16 vCPUs (AMD EPYC).", "HSE06 band edges of a bulk crystal in our DFT code (8 atoms): 17 s on 16 vCPUs (AMD EPYC).", "r²SCAN+rVV10 relaxation of a slab in our DFT code, 7 runs (28 to 60 atoms): 50 to 414 s each on 16 vCPUs (AMD EPYC, Intel Xeon).", "r²SCAN+rVV10 single point of a slab in our DFT code, 7 runs (28 to 60 atoms): 33 to 170 s each on 16 vCPUs (AMD EPYC, Intel Xeon)."]}